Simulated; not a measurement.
{"title": "A molecule parts over two of the surface's atoms (the etchant: HBr; the proton's relay: none; the surface: bare monoclinic ZrO₂(001); the earlier steps: 3 × HBr on one Zr; the atoms to which its halves are drawn: Zr and O)", "sort": "a molecule parts over two of the surface's atoms", "series": [{"series": "A molecule parts over two of the surface's atoms (the etchant: HBr; the proton's relay: none; the earlier steps: 3 × HBr on one cation; the atoms to which its halves are drawn: a cation and O)", "what_changes": "the surface and its site", "here": "bare monoclinic ZrO₂(001); Zr and O"}, {"series": "A molecule parts over two of the surface's atoms (the etchant: HBr; the proton's relay: none; the surface: bare monoclinic ZrO₂(001); the atoms to which its halves are drawn: Zr and O; the earlier steps' gas: HBr)", "what_changes": "the number of earlier steps on that atom", "here": "3"}, {"series": "A molecule parts over two of the surface's atoms (the etchant: HX; the proton's relay: none; the surface: bare monoclinic ZrO₂(001); the earlier steps: 3 × HX on one Zr; the atoms to which its halves are drawn: Zr and O)", "what_changes": "the halogen X", "here": "Br"}], "method": "The structures were to be converged with r²SCAN+rVV10 on a slab, in VASP 6.6.1, after any search for them with a learned potential.", "no_result": "The step wasn't searched, since the product of the earlier step *ZrBr₂ + *O + HBr(g) → *ZrBr₂–Br + *O–H rearranged as it relaxed. ", "run_times": ["search for the lowest product with the learned potential PET-MAD and D3(BJ), 4 runs (98 to 102 atoms): 296 to 551 s each on 16 vCPUs (AMD EPYC, Intel Xeon).", "r²SCAN+rVV10 relaxation in VASP, with the learned potential PET-MAD choosing the steps, 9 runs (96 to 102 atoms): 340 to 1,836 s each on 32 vCPUs (AMD EPYC, Intel Xeon).", "r²SCAN+rVV10 single point in VASP, after a rough start in RPBE, 9 runs (96 to 102 atoms): 224 to 597 s each on 32 vCPUs (AMD EPYC).", "r²SCAN+rVV10 relaxation of a molecule in VASP, with the learned potential PET-MAD choosing the steps (2 atoms): 61 s on 8 vCPUs (AMD EPYC).", "r²SCAN+rVV10 single point of a molecule in VASP, after a rough start in RPBE (2 atoms): 95 s on 8 vCPUs (AMD EPYC)."]}